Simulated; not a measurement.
{"material": "P2₁/c Ba₂Bi₂O₅(011) on Fm-3m ScN(100)", "family": "junctions of semiconductors and insulators", "design": {"substrate": "ScN", "film": "Ba2Bi2O5", "fit": 1}, "method": "One abrupt interface between two stoichiometric slabs in vacuum, at 0 K, with the film strained to the substrate. Indices are on the axes of each space group's standard setting. Each crystal was relaxed beforehand in r²SCAN+rVV10 in VASP. The learned potential PET-MAD ranked its faces and endings, and with D3 chose the arrangement, and but for magnetic metals and some other magnets set the film's thinning and inner displacements and each slab's far face, which DFT holds as they are. r²SCAN+rVV10 in our DFT code (PAW, 480 eV, dipole correction) relaxed up to 6 Å on each side of the interface, and the same atoms of each slab alone, for up to three pairs of endings. The values are those of the pair with the highest work of separation less the cost of its two cuts, which is the potential's less what the bare slabs gain in DFT. Band edges are those of the unstrained bulk crystals in HSE06, plus any spin–orbit shift from r²SCAN in VASP, lined up by the atoms' potentials in each slab's middle, and followed to the interface along any field there.", "check_against_measurements": {"summary": "The valence offsets were compared with published measurements on 103 pairs, whatever face was measured, and the conduction offsets on 40, many of them derived from measured gaps. They were 0.91 and 0.93 eV off (root mean square). Half of the valence offsets were within 0.38 eV, but 19 missed by over 1 eV, and the worst by 3.9 eV. Sorted afterwards, those with a face that is said to be made neutral by a partly filled plane, or with a warning of a field, did no better than predicting no change, and those with a gap of over 6 eV were about 1.2 eV off. The work and the dipole are unchecked. About a fifth of the library was added after this comparison: most of its magnets, ordered alloys and semimetals, every crystal of over 24 atoms, and those with Pr, Nd or a noble gas.", "properties": {"valence offset": {"bar": "missed, with a mean error in a change of 0.92 eV, against a bar of 0.35 and 1.76 for predicting no change", "least_change_taken_as_resolved": "0.95 eV"}, "conduction offset": {"bar": "missed, with a mean error in a change of 0.70 eV, against a bar of 0.35 and 1.42 for predicting no change", "least_change_taken_as_resolved": "0.95 eV"}}}, "known_limit": "Our DFT code often warns that a k-mesh, which is shifted off Γ, lacks the crystal's symmetry. For 107 bulk crystals with that warning, the HSE06 gaps were within 0.1 eV of VASP's. Its effect on the slabs is untested.", "warnings": ["Nothing tests how far the two crystals would react in time, or whether this interface could be grown. Other faces, endings or oxygen contents can give very different values."], "substrate": {"formula": "ScN", "space_group": "Fm-3m", "lattice_lengths_A": [4.503, 4.503, 4.503], "face": "(100)", "cells_in_the_ending": 1, "outer_planes_before_relaxing": "ScN, ScN at 2.3 Å", "on_the_relaxed_bare_face": "each element's outermost atom lies at a depth of 0.0 Å for N and 0.0 Å for Sc", "hse06_gap_eV": 0.92, "r2scan_rvv10_gap_without_spin_orbit_coupling_eV": 0.32, "spin_orbit_coupling_included": false, "bare_ionisation_energy_eV": 4.22, "bare_electron_affinity_eV": 3.3}, "film": {"formula": "Ba2Bi2O5", "space_group": "P2_1/c", "lattice_lengths_A": [7.339, 7.543, 6.07], "face": "(011)", "cells_in_the_ending": 1, "outer_planes_before_relaxing": "BiO, BaO at 0.5 Å, O₂ at 0.9 Å, BaBi at 1.2 Å", "on_the_relaxed_bare_face": "each element's outermost atom lies at a depth of 0.0 Å for Bi, 0.4 Å for O and 0.6 Å for Ba", "note": "The lattice lengths are the unstrained crystal's, and the bare levels the strained film's.", "hse06_gap_eV": 2.73, "r2scan_rvv10_gap_without_spin_orbit_coupling_eV": 2.18, "spin_orbit_coupling_included": true, "bare_ionisation_energy_eV": 4.78, "bare_electron_affinity_eV": 2.05}, "fit": "1 cell of Ba₂Bi₂O₅(011) on 7 of ScN(100), with [100] along [01-3], in 71.0 Å² and 212 atoms; the film is strained by +4.1% and −3.4% in the plane and −0.1% along its normal", "values": {"valence_offset_eV": -1.63, "conduction_offset_eV": 0.18, "work_of_separation_J_per_m2": 0.87, "shortest_distance_across_A": 2.08, "interface_dipole_eV": -1.07, "alignment": "straddling (type I), with the lower conduction edge in ScN and the higher valence edge in ScN"}, "standard_errors": {}, "definitions": {"valence_offset_eV": "The film's valence edge less the substrate's.", "conduction_offset_eV": "The film's conduction edge less the substrate's.", "work_of_separation_J_per_m2": "The energy to part the interface into two relaxed slabs, with the film still strained.", "shortest_distance_across_A": "The shortest distance between an atom of the substrate and one of the film.", "interface_dipole_eV": "How far joining raises the film's levels against the substrate's, from where a common vacuum level puts them."}, "search": ["the learned potential PET-MAD, with D3's dispersion, relaxed 32 placings, and has a work of separation of 1.05 J/m² for this one", "ScN ends, before relaxing and in one cell of its face, in ScN, ScN at 2.3 Å", "Ba₂Bi₂O₅ ends, before relaxing and in one cell of its face, in BiO, BaO at 0.5 Å, O₂ at 0.9 Å, BaBi at 1.2 Å"], "other_endings": [], "bonding": "shortest distance across 2.08 Å (O–Sc, the film's atom first); contacts within 1.17 times their covalent radii and 0.7 Å of both atoms' shortest: O–Sc 4.2 per nm² at 2.08–2.31 Å, Bi–N 1.4 per nm² at 2.45 Å, Bi–Sc 1.4 per nm² at 2.92 Å, Ba–N 2.8 per nm² at 3.04–3.12 Å, Ba–Sc 2.8 per nm² at 3.19–3.77 Å", "structure": {"cell_A": [[3.184, 6.369, 0.0], [-9.553, 3.184, 0.0], [0.0, 0.0, 53.76]], "symbols": "Sc N Sc N Sc N Sc N Sc N Sc N Sc N Sc N Sc N Sc N Sc N Sc N Sc N Sc N Sc N Sc N Sc N Sc N Sc N Sc N Sc N Sc N Sc N Sc N Sc N Sc N Sc N Sc N Sc N Sc N Sc N Sc N Sc N Sc N Sc N Sc N Sc N Sc N Sc N Sc N Sc N Sc N Sc N Sc N Sc N Sc N Sc N Sc N Sc N Sc N Sc N Sc N Sc N Sc N Sc N Sc N Sc N Sc N Sc N Sc N Sc N Sc N Sc N Sc N Sc N Sc N Sc N Sc N Sc N Sc N Bi O O Ba O O Bi Ba O O Ba Bi O O Ba O O Bi Bi O O Ba O O Bi Ba O O Ba Bi O O Ba O O Bi Bi O O Ba O O Bi Ba O O Ba Bi O O Ba O O Bi Bi O O Ba O O Bi Ba O O Ba Bi O O Ba O O Bi", "substrate_atoms": 140, "positions_from_the_learned_potential_A": [[-4.78, 4.78, 6.98], [-6.37, 3.18, 6.96], [-6.37, 3.18, 9.16], [-4.78, 4.78, 9.14], [-4.78, 4.78, 11.37], [-6.37, 3.18, 11.37], [-6.37, 3.18, 13.63], [-4.78, 4.78, 13.63], [-4.78, 4.78, 15.88], [-6.37, 3.18, 15.88], [-6.37, 3.18, 18.13], [-4.78, 4.78, 18.13], [-4.78, 4.78, 20.38], [-6.37, 3.18, 20.38], [-6.36, 3.18, 22.6], [-4.78, 4.77, 22.59], [-4.7, 4.77, 24.84], [-6.36, 3.17, 24.83], [-6.33, 3.18, 26.94], [-4.8, 4.79, 27.01], [-4.78, 7.96, 6.98], [-6.37, 6.37, 6.96], [-6.37, 6.37, 9.16], [-4.78, 7.96, 9.14], [-4.78, 7.96, 11.37], [-6.37, 6.37, 11.37], [-6.37, 6.37, 13.63], [-4.78, 7.96, 13.63], [-4.78, 7.96, 15.88], [-6.37, 6.37, 15.88], [-6.37, 6.37, 18.13], [-4.78, 7.96, 18.13], [-4.78, 7.96, 20.38], [-6.37, 6.37, 20.38], [-6.36, 6.36, 22.59], [-4.78, 7.96, 22.59], [-4.73, 7.93, 24.81], [-6.37, 6.37, 24.8], [-6.33, 6.33, 26.86], [-4.8, 7.97, 27.02], [-1.59, 4.78, 6.98], [-3.18, 3.18, 6.96], [-3.18, 3.18, 9.16], [-1.59, 4.78, 9.14], [-1.59, 4.78, 11.37], [-3.18, 3.18, 11.37], [-3.18, 3.18, 13.63], [-1.59, 4.78, 13.63], [-1.59, 4.78, 15.88], [-3.18, 3.18, 15.88], [-3.18, 3.18, 18.13], [-1.59, 4.78, 18.13], [-1.59, 4.78, 20.38], [-3.18, 3.18, 20.38], [-3.18, 3.18, 22.61], [-1.59, 4.78, 22.6], [-1.63, 4.78, 24.9], [-3.17, 3.2, 24.83], [-3.22, 3.22, 27.26], [-1.55, 4.83, 27.13], [-1.59, 7.96, 6.98], [-3.18, 6.37, 6.96], [-3.18, 6.37, 9.16], [-1.59, 7.96, 9.14], [-4.78, 1.59, 11.37], [-3.18, 6.37, 11.37], [-3.18, 6.37, 13.63], [-4.78, 1.59, 13.63], [-1.59, 7.96, 15.88], [-3.18, 6.37, 15.88], [-3.18, 6.37, 18.13], [-1.59, 7.96, 18.13], [-1.59, 7.96, 20.38], [-3.18, 6.37, 20.38], [-3.17, 6.36, 22.6], [-4.77, 1.59, 22.6], [-1.6, 7.94, 24.86], [-3.18, 6.37, 24.79], [-3.25, 6.42, 27.42], [-1.61, 7.96, 27.06], [-7.96, 4.78, 6.98], [-6.37, 9.55, 6.96], [-9.55, 3.18, 9.16], [-7.96, 4.78, 9.14], [-7.96, 4.78, 11.37], [0.0, 0.0, 11.37], [-9.55, 3.18, 13.63], [-7.96, 4.78, 13.63], [-7.96, 4.78, 15.88], [-9.55, 3.18, 15.88], [-9.55, 3.18, 18.13], [-7.96, 4.78, 18.13], [-7.96, 4.78, 20.38], [-9.55, 3.18, 20.38], [3.18, 6.37, 22.6], [-7.96, 4.78, 22.6], [-7.98, 4.78, 24.8], [-0.0, 0.0, 24.79], [3.14, 6.32, 26.85], [-7.9, 4.79, 26.99], [1.59, 4.78, 6.98], [0.0, 3.18, 6.96], [0.0, 3.18, 9.16], [1.59, 4.78, 9.14], [1.59, 4.78, 11.37], [-0.0, 3.18, 11.37], [0.0, 3.18, 13.63], [1.59, 4.78, 13.63], [1.59, 4.78, 15.88], [0.0, 3.18, 15.88], [0.0, 3.18, 18.13], [1.59, 4.78, 18.13], [1.59, 4.78, 20.38], [0.0, 3.18, 20.38], [-0.02, 3.19, 22.6], [1.59, 4.78, 22.6], [1.55, 4.76, 24.8], [-0.0, 3.19, 24.84], [-0.02, 3.2, 27.17], [1.62, 4.79, 27.06], [-1.59, 1.59, 6.98], [0.0, 6.37, 6.96], [0.0, 6.37, 9.16], [-1.59, 1.59, 9.14], [-1.59, 1.59, 11.37], [-0.0, 6.37, 11.37], [0.0, 6.37, 13.63], [-1.59, 1.59, 13.63], [-1.59, 1.59, 15.88], [0.0, 6.37, 15.88], [0.0, 6.37, 18.13], [-1.59, 1.59, 18.13], [-1.59, 1.59, 20.38], [0.0, 6.37, 20.38], [-0.01, 6.37, 22.6], [-1.6, 1.6, 22.6], [-1.61, 1.66, 24.85], [-0.01, 6.37, 24.85], [-0.01, 6.39, 26.96], [-1.58, 1.56, 27.02], [0.3, 4.05, 46.8], [-5.11, 4.65, 46.38], [0.98, 2.15, 46.46], [-1.74, 1.15, 46.22], [-4.25, 1.7, 45.87], [-1.34, 3.63, 45.67], [-5.71, 6.45, 45.73], [-7.04, 3.22, 45.73], [1.25, 5.02, 45.22], [-3.81, 6.9, 44.83], [-3.56, 3.95, 44.38], [-1.66, 6.98, 44.27], [-9.04, 3.41, 44.06], [-6.44, 5.51, 43.99], [0.38, 2.82, 43.55], [-2.26, 1.32, 43.63], [-5.22, 2.28, 43.13], [2.0, 6.02, 43.06], [-5.34, 6.65, 42.16], [-1.29, 3.93, 41.89], [-4.19, 4.95, 41.74], [-7.01, 3.48, 41.72], [-0.28, 0.93, 41.37], [-6.98, 6.0, 41.05], [-1.93, 5.67, 41.0], [-3.14, 2.31, 40.96], [-4.55, 7.59, 40.3], [0.23, 5.99, 40.3], [0.42, 3.31, 39.63], [2.4, 6.31, 39.59], [-5.29, 2.79, 39.54], [-2.44, 4.69, 39.23], [-5.27, 5.31, 38.87], [-8.07, 3.84, 38.85], [-1.39, 1.67, 38.67], [-3.74, 8.51, 38.43], [-1.37, 6.02, 37.49], [-6.9, 6.5, 37.25], [-0.22, 4.32, 37.07], [-3.04, 2.86, 37.05], [-5.86, 3.48, 36.69], [-3.0, 5.37, 36.38], [2.05, 5.05, 36.33], [0.83, 1.68, 36.29], [-0.58, 6.96, 35.63], [-5.35, 8.54, 35.62], [-5.15, 5.87, 34.96], [-6.36, 2.5, 34.92], [-1.32, 2.16, 34.87], [1.54, 4.06, 34.56], [-1.38, 4.72, 34.22], [-4.09, 3.25, 34.11], [-6.99, 4.24, 34.03], [-2.96, 1.52, 33.77], [2.6, 5.43, 32.97], [-2.95, 5.85, 32.46], [-5.77, 7.0, 32.34], [0.9, 2.3, 32.57], [-1.87, 2.79, 31.88], [0.98, 4.82, 31.76], [-3.36, 7.53, 31.34], [-4.65, 4.18, 31.43], [0.04, 0.21, 31.14], [-1.19, 7.73, 31.08], [-1.24, 4.95, 30.25], [-2.42, 1.61, 30.23], [-6.91, 4.86, 30.42], [-3.6, 6.42, 29.58], [-6.87, 7.37, 29.85], [0.22, 2.92, 29.32], [-3.11, 3.33, 29.32], [-8.49, 4.16, 29.34]], "relaxed_positions_A": [[-4.78, 4.78, 6.98], [-6.37, 3.18, 6.96], [-6.37, 3.18, 9.16], [-4.78, 4.78, 9.14], [-4.78, 4.78, 11.37], [-6.37, 3.18, 11.37], [-6.37, 3.18, 13.63], [-4.78, 4.78, 13.63], [-4.78, 4.78, 15.88], [-6.37, 3.18, 15.88], [-6.37, 3.18, 18.13], [-4.78, 4.78, 18.13], [-4.78, 4.78, 20.38], [-6.37, 3.18, 20.38], [-6.36, 3.18, 22.62], [-4.78, 4.77, 22.61], [-4.71, 4.77, 24.87], [-6.36, 3.16, 24.87], [-6.33, 3.17, 26.99], [-4.8, 4.78, 27.04], [-4.78, 7.96, 6.98], [-6.37, 6.37, 6.96], [-6.37, 6.37, 9.16], [-4.78, 7.96, 9.14], [-4.78, 7.96, 11.37], [-6.37, 6.37, 11.37], [-6.37, 6.37, 13.63], [-4.78, 7.96, 13.63], [-4.78, 7.96, 15.88], [-6.37, 6.37, 15.88], [-6.37, 6.37, 18.13], [-4.78, 7.96, 18.13], [-4.78, 7.96, 20.38], [-6.37, 6.37, 20.38], [-6.36, 6.36, 22.61], [-4.78, 7.96, 22.61], [-4.73, 7.93, 24.84], [-6.37, 6.36, 24.84], [-6.33, 6.33, 26.91], [-4.81, 7.96, 27.06], [-1.59, 4.78, 6.98], [-3.18, 3.18, 6.96], [-3.18, 3.18, 9.16], [-1.59, 4.78, 9.14], [-1.59, 4.78, 11.37], [-3.18, 3.18, 11.37], [-3.18, 3.18, 13.63], [-1.59, 4.78, 13.63], [-1.59, 4.78, 15.88], [-3.18, 3.18, 15.88], [-3.18, 3.18, 18.13], [-1.59, 4.78, 18.13], [-1.59, 4.78, 20.38], [-3.18, 3.18, 20.38], [-3.18, 3.18, 22.63], [-1.59, 4.78, 22.62], [-1.63, 4.78, 24.93], [-3.17, 3.2, 24.86], [-3.21, 3.21, 27.31], [-1.55, 4.83, 27.18], [-1.59, 7.96, 6.98], [-3.18, 6.37, 6.96], [-3.18, 6.37, 9.16], [-1.59, 7.96, 9.14], [-4.78, 1.59, 11.37], [-3.18, 6.37, 11.37], [-3.18, 6.37, 13.63], [-4.78, 1.59, 13.63], [-1.59, 7.96, 15.88], [-3.18, 6.37, 15.88], [-3.18, 6.37, 18.13], [-1.59, 7.96, 18.13], [-1.59, 7.96, 20.38], [-3.18, 6.37, 20.38], [-3.17, 6.36, 22.63], [-4.77, 1.59, 22.62], [-1.6, 7.95, 24.89], [-3.18, 6.37, 24.85], [-3.24, 6.41, 27.4], [-1.61, 7.96, 27.1], [-7.96, 4.78, 6.98], [-6.37, 9.55, 6.96], [-9.55, 3.18, 9.16], [-7.96, 4.78, 9.14], [-7.96, 4.78, 11.37], [0.0, 0.0, 11.37], [-9.55, 3.18, 13.63], [-7.96, 4.78, 13.63], [-7.96, 4.78, 15.88], [-9.55, 3.18, 15.88], [-9.55, 3.18, 18.13], [-7.96, 4.78, 18.13], [-7.96, 4.78, 20.38], [-9.55, 3.18, 20.38], [3.18, 6.37, 22.62], [-7.96, 4.77, 22.62], [-7.98, 4.78, 24.83], [-0.0, 0.0, 24.83], [3.14, 6.31, 26.9], [-7.9, 4.79, 27.06], [1.59, 4.78, 6.98], [0.0, 3.18, 6.96], [0.0, 3.18, 9.16], [1.59, 4.78, 9.14], [1.59, 4.78, 11.37], [0.0, 3.18, 11.37], [0.0, 3.18, 13.63], [1.59, 4.78, 13.63], [1.59, 4.78, 15.88], [0.0, 3.18, 15.88], [0.0, 3.18, 18.13], [1.59, 4.78, 18.13], [1.59, 4.78, 20.38], [0.0, 3.18, 20.38], [-0.02, 3.19, 22.62], [1.59, 4.78, 22.63], [1.55, 4.75, 24.83], [-0.0, 3.19, 24.88], [-0.01, 3.21, 27.22], [1.62, 4.78, 27.1], [-1.59, 1.59, 6.98], [0.0, 6.37, 6.96], [0.0, 6.37, 9.16], [-1.59, 1.59, 9.14], [-1.59, 1.59, 11.37], [0.0, 6.37, 11.37], [0.0, 6.37, 13.63], [-1.59, 1.59, 13.63], [-1.59, 1.59, 15.88], [0.0, 6.37, 15.88], [0.0, 6.37, 18.13], [-1.59, 1.59, 18.13], [-1.59, 1.59, 20.38], [0.0, 6.37, 20.38], [-0.01, 6.37, 22.62], [-1.59, 1.6, 22.62], [-1.61, 1.65, 24.88], [-0.01, 6.37, 24.89], [-0.01, 6.4, 27.01], [-1.58, 1.56, 27.08], [0.27, 4.05, 46.83], [-5.14, 4.65, 46.41], [0.96, 2.15, 46.49], [-1.77, 1.15, 46.25], [-4.28, 1.71, 45.9], [-1.37, 3.63, 45.7], [-5.74, 6.46, 45.76], [-7.07, 3.22, 45.76], [1.23, 5.03, 45.25], [-3.84, 6.9, 44.86], [-3.59, 3.96, 44.41], [-1.69, 6.98, 44.3], [-9.07, 3.42, 44.09], [-6.46, 5.51, 44.02], [0.35, 2.83, 43.57], [-2.29, 1.32, 43.66], [-5.25, 2.28, 43.16], [1.97, 6.03, 43.09], [-5.36, 6.66, 42.19], [-1.31, 3.94, 41.92], [-4.22, 4.95, 41.77], [-7.04, 3.49, 41.75], [-0.31, 0.93, 41.4], [-7.01, 6.01, 41.08], [-1.96, 5.68, 41.03], [-3.17, 2.31, 40.99], [-4.58, 7.59, 40.33], [0.2, 5.99, 40.33], [0.4, 3.32, 39.66], [2.38, 6.31, 39.62], [-5.32, 2.79, 39.57], [-2.47, 4.69, 39.26], [-5.29, 5.32, 38.9], [-8.1, 3.84, 38.88], [-1.42, 1.67, 38.7], [-3.77, 8.52, 38.46], [-1.39, 6.02, 37.52], [-6.93, 6.5, 37.28], [-0.25, 4.33, 37.1], [-3.06, 2.86, 37.08], [-5.88, 3.49, 36.72], [-3.03, 5.38, 36.41], [2.02, 5.05, 36.36], [0.81, 1.68, 36.32], [-0.6, 6.96, 35.66], [-5.38, 8.54, 35.65], [-5.18, 5.87, 34.99], [-6.39, 2.5, 34.95], [-1.34, 2.16, 34.9], [1.51, 4.06, 34.59], [-1.38, 4.73, 34.23], [-4.13, 3.25, 34.17], [-7.03, 4.25, 34.1], [-2.99, 1.53, 33.79], [2.61, 5.48, 32.99], [-2.97, 5.89, 32.54], [-5.76, 7.04, 32.38], [0.9, 2.34, 32.58], [-1.88, 2.82, 31.96], [0.98, 4.86, 31.81], [-3.36, 7.55, 31.39], [-4.65, 4.22, 31.44], [0.0, 0.25, 31.17], [-1.18, 7.75, 31.17], [-1.23, 4.98, 30.28], [-2.41, 1.63, 30.29], [-6.92, 4.89, 30.48], [-3.61, 6.42, 29.67], [-6.84, 7.39, 29.88], [0.2, 2.9, 29.4], [-3.09, 3.35, 29.38], [-8.46, 4.18, 29.37]], "largest_force_eV_per_A": 0.053}, "run_times": ["structure search with the learned potential PET-MAD and D3 (212 atoms): 396 s on 16 vCPUs (AMD EPYC).", "r²SCAN+rVV10 potentials and edges of a bulk crystal in our DFT code, 2 runs (2 to 18 atoms): 3 to 12 s each on 16 vCPUs (AMD EPYC, Intel Xeon).", "HSE06 band edges of a bulk crystal in our DFT code (2 atoms): 4 s on 16 vCPUs (AMD EPYC).", "HSE06 band edges of a bulk crystal in our DFT code (18 atoms): 12 s on 60 vCPUs (AMD EPYC).", "r²SCAN+rVV10 relaxation of a slab in our DFT code, 3 runs (72 to 212 atoms): 56 to 993 s each on 16 vCPUs (Intel Xeon).", "r²SCAN+rVV10 single point of a slab in our DFT code, 3 runs (72 to 212 atoms): 44 to 822 s each on 16 vCPUs (Intel Xeon)."]}